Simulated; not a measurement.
{"formula": "Ba9Al4", "space_group": "I4/m", "property": "magnetic ground state among collinear orders", "method": {"name": "r²SCAN", "program": "dft", "known_error": "On metals with no moment on V to Ni or in an f shell in our tests, it told rightly whether a magnet has a net moment or is an antiferromagnet in 4 of 7, gave moments to 7 of 18 that have no magnetic order, and made weak magnets' moments several times too large. Its competing phases and elements may have used any of our builds. Put on one zero, their energies agreed within 0.13 meV per atom in nine of ten, but about one magnetic run in fifty ended in another state."}, "notes": ["The moments are spins alone, and a site's is that within a sphere whose radius is about 0.4 of its atom's shortest bond."], "caution": "Some of these results are doubtful; see the notes after them.", "structure": {"cell": {"a": 13.881, "c": 5.917}, "sites": [["Ba", "2a", 0, 0, 0], ["Ba", "8h", 0.1163, 0.368, 0], ["Ba", "8h", 0.3116, 0.6098, 0], ["Al", "8h", 0.1008, 0.761, 0]], "relaxed_in": "r²SCAN", "starting_structure": "a guess, made by putting other elements into another crystal's structure, and relaxing or resizing it with learned potentials"}, "values": {"magnetic_order": "ferromagnetic", "kind_of_order_is_decided_in_this_method": false, "net_moment_μB_per_formula_unit": 0.34, "magnetisation_T": 0.007, "site_moments_μB": {"Al": 0.13}, "spin_polarisation_at_fermi_level_percent": -18, "list_of_orders": [{"order": "parallel spins", "energy_meV_per_magnetic_atom": 0}, {"order": "no moments", "energy_meV_per_magnetic_atom": 19.1}]}, "ground_state": {"method": "r²SCAN", "program": "dft", "energy_above_hull_meV_per_atom": 51}, "notes_on_the_results": {"notes": ["By their coarse meshes of k-points, the list's energies can be several meV off.", "The polarisation is averaged over about 0.1 eV, and is negative since it favours the minority spin.", "The magnetic order is undecided, since a rougher run with opposed spins, which are slight within the atomic spheres, ended near or below parallel spins and wasn't followed up. The values are for the lowest of the other states. DFT often gives a metal weak moments that the real one lacks, so this one's may not be real.", "No state is clearly lower than this one, of those found from eight collinear starts. The list's distances and energies, per Al, are from rougher runs with fewer k-points, on the structure relaxed from parallel spins. With the two compared states relaxed and with the full k-points, the best other state lies 19.1 meV per Al higher. One rougher run, whose opposed spins are slight within the atomic spheres, ended 1.2 meV per Al above parallel spins, and isn't counted among the other states. So parallel spins may lead by less or not at all."]}}